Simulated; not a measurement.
{"material": "F-43m ZnS(100) on C2/c BiO₂(100)", "family": "junctions of semiconductors and insulators", "design": {"substrate": "BiO2", "film": "ZnS", "fit": 1}, "method": "One abrupt interface between two stoichiometric slabs in vacuum, at 0 K, with the film strained to the substrate. Indices are on the axes of each space group's standard setting. Each crystal was relaxed beforehand in r²SCAN+rVV10 in VASP. The learned potential PET-MAD ranked its faces and endings, and with D3 chose the arrangement, and but for magnetic metals and some other magnets set the film's thinning and inner displacements and each slab's far face, which DFT holds as they are. r²SCAN+rVV10 in our DFT code (PAW, 480 eV, dipole correction) relaxed up to 6 Å on each side of the interface, and the same atoms of each slab alone, for up to three pairs of endings. The values are those of the pair with the highest work of separation less the cost of its two cuts, which is the potential's less what the bare slabs gain in DFT. Band edges are those of the unstrained bulk crystals in HSE06, plus any spin–orbit shift from r²SCAN in VASP, lined up by the atoms' potentials in each slab's middle, and followed to the interface along any field there.", "check_against_measurements": {"summary": "The valence offsets were compared with published measurements on 103 pairs, whatever face was measured, and the conduction offsets on 40, many of them derived from measured gaps. They were 0.91 and 0.93 eV off (root mean square). Half of the valence offsets were within 0.38 eV, but 19 missed by over 1 eV, and the worst by 3.9 eV. Sorted afterwards, those with a face that is said to be made neutral by a partly filled plane, or with a warning of a field, did no better than predicting no change, and those with a gap of over 6 eV were about 1.2 eV off. The work and the dipole are unchecked. About a fifth of the library was added after this comparison: most of its magnets, ordered alloys and semimetals, every crystal of over 24 atoms, and those with Pr, Nd or a noble gas.", "properties": {"valence offset": {"bar": "missed, with a mean error in a change of 0.92 eV, against a bar of 0.35 and 1.76 for predicting no change", "least_change_taken_as_resolved": "0.95 eV"}, "conduction offset": {"bar": "missed, with a mean error in a change of 0.70 eV, against a bar of 0.35 and 1.42 for predicting no change", "least_change_taken_as_resolved": "0.95 eV"}}}, "known_limit": "Our DFT code often warns that a k-mesh, which is shifted off Γ, lacks the crystal's symmetry. For 107 bulk crystals with that warning, the HSE06 gaps were within 0.1 eV of VASP's. Its effect on the slabs is untested.", "warnings": ["Nothing tests how far the two crystals would react in time, or whether this interface could be grown. Other faces, endings or oxygen contents can give very different values."], "caution": "Some of these results are doubtful; see the notes after them.", "substrate": {"formula": "BiO2", "space_group": "C2/c", "lattice_lengths_A": [12.357, 5.165, 5.562], "face": "(100)", "cells_in_the_ending": 1, "outer_planes_before_relaxing": "Bi, O₂ at 1.1 Å, O₂ at 2.1 Å, Bi₂ at 2.9 Å (the cut goes through a plane of Bi₂, and leaves it partly filled, with Bi)", "on_the_relaxed_bare_face": "each element's outermost atom lies at a depth of 0.0 Å for Bi and 0.5 Å for O", "hse06_gap_eV": 2.31, "r2scan_rvv10_gap_without_spin_orbit_coupling_eV": 1.63, "spin_orbit_coupling_included": true, "bare_ionisation_energy_eV": 6.28, "bare_electron_affinity_eV": 3.97}, "film": {"formula": "ZnS", "space_group": "F-43m", "lattice_lengths_A": [5.37, 5.37, 5.37], "face": "(100)", "cells_in_the_ending": 2, "outer_planes_before_relaxing": "Zn, S₂ at 1.3 Å, Zn₂ at 2.7 Å", "on_the_relaxed_bare_face": "each element's outermost atom lies at a depth of 0.0 Å for Zn and 0.2 Å for S", "note": "The lattice lengths are the unstrained crystal's, and the bare levels the strained film's.", "hse06_gap_eV": 3.4, "r2scan_rvv10_gap_without_spin_orbit_coupling_eV": 2.7, "spin_orbit_coupling_included": true, "bare_ionisation_energy_eV": 6.31, "bare_electron_affinity_eV": 2.91}, "fit": "2 cells of ZnS(100) on 1 of BiO₂(100), with [001] along [010], in 28.7 Å² and 76 atoms; the film is strained by +3.6% and −3.8% in the plane and +0.4% along its normal", "values": {"valence_offset_eV": 1.49, "conduction_offset_eV": 2.59, "work_of_separation_J_per_m2": 1.24, "shortest_distance_across_A": 1.96, "interface_dipole_eV": 1.52, "alignment": "staggered (type II), with the lower conduction edge in BiO₂ and the higher valence edge in ZnS"}, "standard_errors": {}, "definitions": {"valence_offset_eV": "The film's valence edge less the substrate's.", "conduction_offset_eV": "The film's conduction edge less the substrate's.", "work_of_separation_J_per_m2": "The energy to part the interface into two relaxed slabs, with the film still strained.", "shortest_distance_across_A": "The shortest distance between an atom of the substrate and one of the film.", "interface_dipole_eV": "How far joining raises the film's levels against the substrate's, from where a common vacuum level puts them."}, "search": ["the learned potential PET-MAD, with D3's dispersion, relaxed 32 placings of 2 pairs of endings, and has a work of separation of 1.38 J/m² for this one", "BiO₂ ends, before relaxing and in one cell of its face, in Bi, O₂ at 1.1 Å, O₂ at 2.1 Å, Bi₂ at 2.9 Å (the cut goes through a plane of Bi₂, and leaves it partly filled, with Bi)", "ZnS(100) is made neutral by a partly filled outer plane, and ends, before relaxing and in 2 cells of its face, in Zn, S₂ at 1.3 Å, Zn₂ at 2.7 Å"], "other_endings": ["in the same DFT with ZnS ending in S, Zn₂ at 1.3 Å, S₂ at 2.7 Å, which ranks 1.30 J/m² behind: valence offset −0.80 eV, conduction offset +0.30 eV, dipole +1.00 eV and work of separation 0.24 J/m², with a bare ionisation energy of 8.08 eV for ZnS and S–O nearest across (its joined cell's furthest atom, of Bi, moved 0.67 Å)"], "bonding": "shortest distance across 1.96 Å (Zn–O, the film's atom first); contacts within 1.17 times their covalent radii and 0.7 Å of both atoms' shortest: Zn–O 7.0 per nm² at 1.96–2.02 Å, S–Bi 7.0 per nm² at 2.73–2.93 Å", "structure": {"cell_A": [[5.165, 0.0, 0.0], [0.0, 5.562, 0.0], [0.0, 0.0, 56.0]], "symbols": "Bi O O O O Bi Bi O O O O Bi Bi O O O O Bi Bi O O O O Bi Bi O O O O Bi Bi O O O O Bi Bi O O O O Bi Bi O O O O Bi Zn S S Zn Zn S S Zn Zn S S Zn Zn S S Zn Zn S S Zn Zn S S Zn Zn S S Zn", "substrate_atoms": 48, "positions_from_the_learned_potential_A": [[3.7, 1.94, 7.57], [4.63, 3.8, 8.04], [0.4, 1.13, 8.1], [3.01, 0.51, 9.18], [2.36, 3.05, 9.06], [3.93, 4.29, 9.89], [1.23, 1.48, 9.94], [4.84, 2.61, 10.83], [0.38, 5.33, 10.78], [3.03, 4.74, 11.7], [2.12, 1.96, 11.76], [1.36, 3.85, 12.84], [3.8, 1.07, 12.84], [2.14, 0.16, 13.93], [3.02, 2.94, 13.93], [0.33, 2.33, 14.91], [4.83, 5.12, 14.91], [1.29, 0.66, 15.77], [3.87, 3.44, 15.77], [2.25, 4.54, 16.63], [2.92, 1.76, 16.63], [0.44, 1.15, 17.6], [4.73, 3.93, 17.6], [3.95, 0.25, 18.7], [1.22, 3.03, 18.7], [4.73, 2.13, 19.79], [0.44, 4.91, 19.79], [2.92, 4.3, 20.77], [2.25, 1.52, 20.77], [3.87, 2.62, 21.62], [1.29, 5.4, 21.62], [4.83, 0.94, 22.48], [0.33, 3.72, 22.48], [3.02, 3.11, 23.46], [2.14, 0.33, 23.46], [1.36, 2.21, 24.55], [3.8, 4.99, 24.55], [2.12, 4.1, 25.67], [3.06, 1.33, 25.66], [0.38, 0.75, 26.73], [4.77, 3.56, 26.69], [1.27, 4.57, 27.51], [3.89, 1.82, 27.49], [2.17, 2.83, 28.3], [2.87, 0.15, 28.33], [0.48, 5.01, 29.45], [4.68, 2.2, 29.4], [1.53, 1.29, 30.01], [1.77, 3.78, 48.43], [3.22, 5.31, 48.23], [0.31, 2.26, 48.23], [1.76, 1.0, 46.86], [4.34, 3.78, 46.81], [3.04, 2.39, 45.48], [0.49, 5.17, 45.48], [1.77, 3.78, 44.11], [4.35, 1.0, 44.13], [3.06, 5.17, 42.79], [0.48, 2.39, 42.79], [1.77, 1.0, 41.44], [4.35, 3.78, 41.44], [3.06, 2.39, 40.09], [0.48, 5.17, 40.09], [1.77, 3.78, 38.74], [4.35, 1.0, 38.74], [3.06, 5.17, 37.39], [0.48, 2.39, 37.39], [1.76, 1.0, 36.04], [4.37, 3.77, 36.02], [3.07, 2.36, 34.71], [0.49, 5.18, 34.69], [1.86, 3.81, 33.36], [4.29, 0.92, 33.3], [3.06, 5.12, 31.87], [0.38, 2.51, 32.2], [4.5, 3.85, 30.53]], "relaxed_positions_A": [[3.7, 1.94, 7.57], [4.63, 3.8, 8.04], [0.4, 1.13, 8.1], [3.01, 0.51, 9.18], [2.36, 3.05, 9.06], [3.93, 4.29, 9.89], [1.23, 1.48, 9.94], [4.84, 2.61, 10.83], [0.38, 5.33, 10.78], [3.03, 4.74, 11.7], [2.12, 1.96, 11.76], [1.36, 3.85, 12.84], [3.8, 1.07, 12.84], [2.14, 0.16, 13.93], [3.02, 2.94, 13.93], [0.33, 2.33, 14.91], [4.83, 5.12, 14.91], [1.29, 0.66, 15.77], [3.87, 3.44, 15.77], [2.25, 4.54, 16.63], [2.92, 1.76, 16.63], [0.44, 1.15, 17.6], [4.73, 3.93, 17.6], [3.95, 0.25, 18.7], [1.22, 3.03, 18.7], [4.73, 2.13, 19.79], [0.44, 4.91, 19.79], [2.92, 4.3, 20.77], [2.25, 1.52, 20.77], [3.87, 2.62, 21.62], [1.29, 5.4, 21.62], [4.83, 0.94, 22.48], [0.33, 3.72, 22.48], [3.02, 3.11, 23.46], [2.14, 0.33, 23.46], [1.36, 2.21, 24.55], [3.8, 4.99, 24.55], [2.12, 4.1, 25.64], [3.05, 1.33, 25.63], [0.34, 0.7, 26.67], [4.79, 3.51, 26.63], [1.26, 4.55, 27.49], [3.89, 1.81, 27.47], [2.15, 2.81, 28.23], [2.86, 0.12, 28.28], [0.48, 4.99, 29.42], [4.66, 2.18, 29.37], [1.55, 1.26, 30.01], [1.75, 3.76, 48.41], [3.21, 5.29, 48.21], [0.3, 2.23, 48.2], [1.75, 0.97, 46.84], [4.33, 3.76, 46.79], [3.02, 2.37, 45.46], [0.48, 5.15, 45.46], [1.75, 3.76, 44.09], [4.33, 0.98, 44.11], [3.04, 5.15, 42.77], [0.46, 2.37, 42.77], [1.75, 0.97, 41.42], [4.34, 3.76, 41.42], [3.04, 2.37, 40.07], [0.46, 5.15, 40.07], [1.75, 3.76, 38.72], [4.34, 0.97, 38.72], [3.04, 5.15, 37.37], [0.46, 2.37, 37.37], [1.74, 0.98, 36.03], [4.35, 3.75, 36.02], [3.05, 2.34, 34.69], [0.47, 5.16, 34.67], [1.83, 3.79, 33.36], [4.27, 0.9, 33.3], [3.05, 5.09, 31.83], [0.38, 2.47, 32.16], [4.51, 3.83, 30.52]], "largest_force_eV_per_A": 0.032}, "notes_on_the_results": {"warnings": ["BiO₂'s bare levels, and so the dipole, are those of its partly filled plane, and may be far from a real surface's. So may the line-up, where the crystals hardly bond.", "ZnS's bare levels, and so the dipole, are those of its partly filled plane, and may be far from a real surface's. So may the line-up, where the crystals hardly bond."]}, "run_times": ["structure search with the learned potential PET-MAD and D3 (76 atoms): 207 s on 16 vCPUs (Intel Xeon).", "r²SCAN+rVV10 potentials and edges of a bulk crystal in our DFT code, 2 runs (2 to 12 atoms): 4 to 20 s each on 16 vCPUs (AMD EPYC).", "HSE06 band edges of a bulk crystal in our DFT code, 2 runs (2 to 12 atoms): 9 to 13 s each on 16 vCPUs (AMD EPYC, Intel Xeon).", "r²SCAN+rVV10 relaxation of a slab in our DFT code, 5 runs (28 to 76 atoms): 12 to 230 s each on 16 vCPUs (AMD EPYC, Intel Xeon).", "r²SCAN+rVV10 single point of a slab in our DFT code, 5 runs (28 to 76 atoms): 8 to 44 s each on 16 vCPUs (AMD EPYC, Intel Xeon)."]}